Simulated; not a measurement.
{"material": "Pnma GdScO₃(001) on Fddd Sc₂Te₃(001)", "family": "junctions of semiconductors and insulators", "design": {"substrate": "Sc2Te3", "film": "GdScO3", "fit": 1}, "method": "One abrupt interface between two stoichiometric slabs in vacuum, at 0 K, with the film strained to the substrate. Indices are on the axes of each space group's standard setting. Each crystal was relaxed beforehand in r²SCAN+rVV10 in VASP. The learned potential PET-MAD ranked its faces and endings, and with D3 chose the arrangement, and but for magnetic metals and some other magnets set the film's thinning and inner displacements and each slab's far face, which DFT holds as they are. r²SCAN+rVV10 in our DFT code (PAW, 480 eV, dipole correction) relaxed up to 6 Å on each side of the interface, and the same atoms of each slab alone, for up to three pairs of endings. The values are those of the pair with the highest work of separation less the cost of its two cuts, which is the potential's less what the bare slabs gain in DFT. Band edges are those of the unstrained bulk crystals in HSE06, plus any spin–orbit shift from r²SCAN in VASP, lined up by the atoms' potentials in each slab's middle, and followed to the interface along any field there.", "check_against_measurements": {"summary": "The valence offsets were compared with published measurements on 103 pairs, whatever face was measured, and the conduction offsets on 40, many of them derived from measured gaps. They were 0.91 and 0.93 eV off (root mean square). Half of the valence offsets were within 0.38 eV, but 19 missed by over 1 eV, and the worst by 3.9 eV. Sorted afterwards, those with a face that is said to be made neutral by a partly filled plane, or with a warning of a field, did no better than predicting no change, and those with a gap of over 6 eV were about 1.2 eV off. The work and the dipole are unchecked. About a fifth of the library was added after this comparison: most of its magnets, ordered alloys and semimetals, every crystal of over 24 atoms, and those with Pr, Nd or a noble gas.", "properties": {"valence offset": {"bar": "missed, with a mean error in a change of 0.92 eV, against a bar of 0.35 and 1.76 for predicting no change", "least_change_taken_as_resolved": "0.95 eV"}, "conduction offset": {"bar": "missed, with a mean error in a change of 0.70 eV, against a bar of 0.35 and 1.42 for predicting no change", "least_change_taken_as_resolved": "0.95 eV"}}}, "known_limit": "Where our DFT code holds a lanthanide's 4f shell in the core, it uses pslibrary's PAW files with an added f projector. That projector was set by agreement with VASP, so a repeat in VASP isn't wholly independent.", "warnings": ["The 4f electrons of Gd are held in the core, as for a trivalent atom, by pslibrary's PAW files with an added f projector that was set by agreement with VASP.", "Nothing tests whether the two crystals would react, or whether this interface could be grown. Other faces, endings or oxygen contents can give very different values."], "caution": "Some of these results are doubtful; see the notes after them.", "substrate": {"formula": "Sc2Te3", "space_group": "Fddd", "lattice_lengths_A": [8.261, 11.688, 24.725], "face": "(001)", "cells_in_the_ending": 1, "outer_planes_before_relaxing": "ScTe₂, Sc₂Te₂ at 2.1 Å", "hse06_gap_eV": 0.33, "r2scan_rvv10_gap_without_spin_orbit_coupling_eV": 0.25, "spin_orbit_coupling_included": true, "bare_ionisation_energy_eV": 4.74, "bare_electron_affinity_eV": 4.41}, "film": {"formula": "GdScO3", "space_group": "Pnma", "lattice_lengths_A": [5.74, 7.91, 5.451], "face": "(001)", "cells_in_the_ending": 1, "outer_planes_before_relaxing": "O₂, O at 0.4 Å, Gd₂Sc₂ at 1.0 Å, O at 1.7 Å", "note": "The lattice lengths are the unstrained crystal's, and the bare levels the strained film's.", "hse06_gap_eV": 6.28, "r2scan_rvv10_gap_without_spin_orbit_coupling_eV": 5.03, "spin_orbit_coupling_included": true, "bare_ionisation_energy_eV": 6.35, "bare_electron_affinity_eV": 0.07}, "fit": "2 cells of GdScO₃(001) on 2 of Sc₂Te₃(001), with [010] along [100], in 96.6 Å² and 220 atoms; the film is strained by +4.4% and +1.8% in the plane and −2.0% along its normal", "values": {"valence_offset_eV": -3.6, "conduction_offset_eV": 2.36, "work_of_separation_J_per_m2": 1.49, "shortest_distance_across_A": 1.99, "interface_dipole_eV": -1.99, "alignment": "straddling (type I), with the lower conduction edge in Sc₂Te₃ and the higher valence edge in Sc₂Te₃"}, "standard_errors": {}, "definitions": {"valence_offset_eV": "The film's valence edge less the substrate's.", "conduction_offset_eV": "The film's conduction edge less the substrate's.", "work_of_separation_J_per_m2": "The energy to part the interface into two relaxed slabs, with the film still strained.", "shortest_distance_across_A": "The shortest distance between an atom of the substrate and one of the film.", "interface_dipole_eV": "How far joining raises the film's levels against the substrate's, from where a common vacuum level puts them."}, "search": ["the learned potential PET-MAD, with D3's dispersion, relaxed 32 placings, and has a work of separation of 1.58 J/m² for this one", "Sc₂Te₃ ends, before relaxing and in one cell of its face, in ScTe₂, Sc₂Te₂ at 2.1 Å", "GdScO₃ ends, before relaxing and in one cell of its face, in O₂, O at 0.4 Å, Gd₂Sc₂ at 1.0 Å, O at 1.7 Å", "the potential has no spin, and was given Y in place of Gd"], "other_endings": [], "bonding": "shortest distance across 1.99 Å (O–Sc, the film's atom first); contacts within 1.17 times their covalent radii and 0.7 Å of both atoms' shortest: O–Sc 4.1 per nm² at 1.99–2.12 Å, Gd–Te 4.1 per nm² at 3.12–3.44 Å, Sc–Te 4.1 per nm² at 3.13–3.29 Å", "structure": {"cell_A": [[-4.768, 6.746, 0.0], [-9.545, -6.746, 0.0], [0.0, 0.0, 56.0]], "symbols": "Te Te Sc Sc Te Te Sc Sc Te Te Te Te Sc Sc Te Te Sc Sc Te Te Te Te Sc Sc Te Te Sc Sc Te Te Te Te Sc Sc Te Te Sc Sc Te Te Te Te Sc Sc Te Te Sc Sc Te Te Te Te Sc Sc Te Te Sc Sc Te Te Te Te Sc Sc Te Te Sc Sc Te Te Te Te Sc Sc Te Te Sc Sc Te Te O O O Gd Sc Sc Gd O O O O O O Gd Sc Sc Gd O O O O O O Gd Sc Sc Gd O O O O O O Gd Sc Sc Gd O O O O O O Gd Sc Sc Gd O O O O O O Gd Sc Sc Gd O O O O O O Gd Sc Sc Gd O O O O O O Gd Sc Sc Gd O O O O O O Gd Sc Sc Gd O O O O O O Gd Sc Sc Gd O O O O O O Gd Sc Sc Gd O O O O O O Gd Sc Sc Gd O O O O O O Gd Sc Sc Gd O O O O O O Gd Sc Sc Gd O O O", "substrate_atoms": 80, "positions_from_the_learned_potential_A": [[-9.68, -1.78, 7.06], [-4.63, 1.78, 7.06], [-11.93, -3.37, 7.61], [-3.58, 0.0, 9.1], [-1.13, 1.58, 9.31], [-13.18, -1.58, 9.31], [-5.96, 3.37, 9.1], [-11.93, -3.37, 11.3], [-4.76, 1.71, 11.23], [-9.55, -1.71, 11.23], [-13.12, -1.69, 13.3], [-1.19, 1.69, 13.3], [-5.96, 3.37, 13.33], [-2.38, 3.37, 15.35], [-9.56, -1.66, 15.36], [-4.75, 1.66, 15.36], [-4.77, 6.75, 15.37], [-5.96, 3.37, 17.39], [-1.19, 1.69, 17.42], [-13.12, -1.69, 17.42], [-4.77, 1.69, 19.49], [-9.54, -1.69, 19.49], [-7.16, 0.0, 19.51], [-8.35, -3.37, 21.53], [-3.56, 5.03, 21.54], [-10.75, -5.03, 21.54], [-10.73, -0.0, 21.55], [-0.0, -0.0, 23.57], [-9.54, -1.69, 23.6], [-4.77, 1.69, 23.6], [-10.73, -5.06, 25.65], [-3.58, 5.05, 25.68], [-10.76, 0.0, 25.71], [-9.54, -6.71, 27.69], [-4.79, 1.71, 27.68], [-9.46, -1.82, 27.54], [-2.35, 3.32, 27.72], [-3.75, -0.07, 29.84], [-13.01, -1.63, 29.71], [-1.24, 1.57, 29.85], [-2.52, -1.78, 7.06], [-11.78, 1.78, 7.06], [-4.77, -3.37, 7.61], [-10.74, 0.0, 9.1], [-8.29, 1.58, 9.31], [-6.03, -1.58, 9.31], [-8.35, -3.37, 9.1], [-4.77, -3.37, 11.3], [-7.15, -5.04, 11.23], [-7.16, 5.04, 11.23], [-5.96, -1.69, 13.3], [-8.35, 1.69, 13.3], [-8.35, -3.37, 13.33], [-4.77, -3.37, 15.35], [-2.4, -1.66, 15.36], [-11.91, 1.66, 15.36], [-7.16, -0.0, 15.37], [-8.35, -3.37, 17.39], [-8.35, 1.69, 17.42], [-5.96, -1.69, 17.42], [-7.16, -5.06, 19.49], [-7.15, 5.06, 19.49], [-0.0, -0.0, 19.51], [-5.96, 3.37, 21.53], [-5.95, -1.71, 21.54], [-8.37, 1.71, 21.54], [-3.58, -0.0, 21.55], [-7.16, 0.0, 23.57], [-2.39, -1.69, 23.6], [-11.93, 1.69, 23.6], [-8.39, 1.72, 25.6], [-5.95, -1.69, 25.61], [-3.57, -0.0, 25.71], [-7.18, 0.04, 27.58], [-11.84, 1.61, 27.84], [-7.16, 5.04, 27.75], [-4.8, -3.35, 27.66], [-10.44, -0.35, 29.87], [-6.22, -1.66, 29.68], [-8.22, 1.8, 29.66], [-7.04, -1.41, 48.94], [-9.71, 2.38, 48.94], [-6.99, 1.47, 48.65], [-6.83, -3.49, 48.29], [-8.04, 3.19, 48.2], [-5.71, -0.1, 48.2], [-8.78, 0.19, 48.09], [-8.76, -4.84, 47.84], [-9.23, -1.9, 47.18], [-10.91, 0.48, 47.18], [-6.74, -0.22, 46.5], [-8.5, 2.27, 46.49], [-6.37, -3.16, 46.23], [-11.13, -1.46, 45.78], [-10.28, 1.65, 45.57], [-7.91, -1.7, 45.57], [-4.59, -1.9, 45.45], [-9.35, -0.2, 44.9], [-8.94, -3.22, 44.56], [-12.06, 1.17, 44.57], [-6.59, -1.47, 43.97], [-9.65, 2.8, 43.95], [-6.96, 1.5, 43.61], [-6.96, -3.58, 43.07], [-7.85, 3.38, 42.94], [-5.47, 0.01, 42.94], [-8.75, 0.22, 42.81], [-8.75, -4.86, 42.27], [-9.12, -1.89, 41.91], [-10.82, 0.59, 41.93], [-6.73, -0.2, 41.3], [-8.44, 2.27, 41.28], [-6.36, -3.17, 40.94], [-11.13, -1.47, 40.4], [-10.24, 1.69, 40.27], [-7.85, -1.68, 40.27], [-4.57, -1.89, 40.14], [-9.34, -0.19, 39.6], [-8.98, -3.16, 39.24], [-12.04, 1.11, 39.26], [-6.59, -1.47, 38.63], [-9.65, 2.8, 38.61], [-6.96, 1.5, 38.27], [-6.96, -3.58, 37.73], [-7.85, 3.38, 37.6], [-5.47, 0.01, 37.6], [-8.75, 0.22, 37.47], [-8.75, -4.86, 36.93], [-9.12, -1.89, 36.57], [-10.82, 0.59, 36.59], [-6.76, -0.16, 35.95], [-8.47, 2.35, 35.91], [-6.41, -3.2, 35.59], [-11.11, -1.48, 35.05], [-10.29, 1.69, 35.0], [-7.84, -1.69, 34.94], [-4.51, -2.01, 34.84], [-9.25, -0.12, 34.4], [-9.37, -2.88, 34.12], [-11.96, 0.81, 34.15], [-6.47, -1.65, 33.26], [-9.52, 2.64, 33.17], [-6.84, 1.42, 32.93], [-6.6, -3.66, 32.0], [-7.48, 3.53, 32.15], [-5.44, -0.02, 32.41], [-8.88, 0.47, 32.41], [-8.54, -4.54, 32.26], [-9.46, -1.43, 31.27], [-10.95, 0.88, 31.42], [-2.27, 1.96, 48.94], [-4.94, 5.75, 48.94], [-11.76, -1.9, 48.65], [-2.06, -0.11, 48.29], [-12.81, -0.18, 48.2], [-10.48, -3.47, 48.2], [-4.01, 3.57, 48.09], [-3.98, -1.47, 47.84], [-4.46, 1.47, 47.18], [-6.14, 3.85, 47.18], [-11.52, -3.59, 46.5], [-13.27, -1.1, 46.49], [-1.6, 0.21, 46.23], [-6.36, 1.91, 45.78], [-5.5, 5.02, 45.57], [-3.14, 1.68, 45.57], [-9.37, -5.27, 45.45], [-4.58, 3.17, 44.9], [-4.16, 0.15, 44.56], [-7.29, 4.55, 44.57], [-1.81, 1.9, 43.97], [-4.88, 6.17, 43.95], [-11.73, -1.88, 43.61], [-2.18, -0.21, 43.07], [-12.62, 0.01, 42.94], [-10.24, -3.37, 42.94], [-3.98, 3.59, 42.81], [-3.98, -1.49, 42.27], [-4.35, 1.49, 41.91], [-6.05, 3.96, 41.93], [-11.51, -3.57, 41.3], [-13.21, -1.1, 41.28], [-1.59, 0.2, 40.94], [-6.36, 1.9, 40.4], [-5.46, 5.07, 40.27], [-3.08, 1.69, 40.27], [-9.34, -5.27, 40.14], [-4.57, 3.18, 39.6], [-4.2, 0.21, 39.24], [-7.26, 4.49, 39.26], [-1.81, 1.9, 38.63], [-4.88, 6.17, 38.61], [-11.73, -1.88, 38.27], [-2.18, -0.21, 37.73], [-12.62, 0.01, 37.6], [-10.24, -3.37, 37.6], [-3.98, 3.59, 37.47], [-3.98, -1.49, 36.93], [-4.35, 1.49, 36.57], [-6.05, 3.96, 36.59], [-11.55, -3.57, 35.99], [-13.22, -1.24, 36.01], [-1.6, 0.24, 35.58], [-6.36, 1.95, 35.12], [-5.37, 5.07, 34.96], [-3.05, 1.72, 35.0], [-9.34, -5.12, 34.72], [-4.56, 3.13, 34.31], [-4.14, 0.1, 33.93], [-7.24, 4.49, 33.98], [-1.93, 2.02, 33.24], [-4.84, 6.43, 33.41], [-11.85, -1.88, 32.9], [-2.12, -0.17, 32.64], [-12.61, 0.05, 32.42], [-10.1, -3.13, 32.28], [-3.93, 3.27, 32.19], [-3.59, -1.37, 31.46], [-4.26, 1.21, 31.3], [-5.78, 4.22, 31.74]], "relaxed_positions_A": [[-9.68, -1.78, 7.06], [-4.63, 1.78, 7.06], [-11.93, -3.37, 7.61], [-3.58, 0.0, 9.1], [-1.13, 1.58, 9.31], [-13.18, -1.58, 9.31], [-5.96, 3.37, 9.1], [-11.93, -3.37, 11.3], [-4.76, 1.71, 11.23], [-9.55, -1.71, 11.23], [-13.12, -1.69, 13.3], [-1.19, 1.69, 13.3], [-5.96, 3.37, 13.33], [-2.38, 3.37, 15.35], [-9.56, -1.66, 15.36], [-4.75, 1.66, 15.36], [-4.77, 6.75, 15.37], [-5.96, 3.37, 17.39], [-1.19, 1.69, 17.42], [-13.12, -1.69, 17.42], [-4.77, 1.69, 19.49], [-9.54, -1.69, 19.49], [-7.16, 0.0, 19.51], [-8.35, -3.37, 21.53], [-3.56, 5.03, 21.54], [-10.75, -5.03, 21.54], [-10.73, 0.0, 21.55], [0.0, 0.0, 23.57], [-9.54, -1.69, 23.6], [-4.77, 1.69, 23.6], [-10.74, -5.06, 25.67], [-3.59, 5.06, 25.69], [-10.76, 0.0, 25.72], [-9.55, -6.71, 27.71], [-4.78, 1.71, 27.71], [-9.47, -1.82, 27.54], [-2.37, 3.33, 27.73], [-3.74, -0.1, 29.88], [-13.01, -1.61, 29.72], [-1.24, 1.58, 29.87], [-2.52, -1.78, 7.06], [-11.78, 1.78, 7.06], [-4.77, -3.37, 7.61], [-10.74, 0.0, 9.1], [-8.29, 1.58, 9.31], [-6.03, -1.58, 9.31], [-8.35, -3.37, 9.1], [-4.77, -3.37, 11.3], [-7.15, -5.04, 11.23], [-7.16, 5.04, 11.23], [-5.96, -1.69, 13.3], [-8.35, 1.69, 13.3], [-8.35, -3.37, 13.33], [-4.77, -3.37, 15.35], [-2.4, -1.66, 15.36], [-11.91, 1.66, 15.36], [-7.16, 0.0, 15.37], [-8.35, -3.37, 17.39], [-8.35, 1.69, 17.42], [-5.96, -1.69, 17.42], [-7.16, -5.06, 19.49], [-7.15, 5.06, 19.49], [0.0, 0.0, 19.51], [-5.96, 3.37, 21.53], [-5.95, -1.71, 21.54], [-8.37, 1.71, 21.54], [-3.58, 0.0, 21.55], [-7.16, 0.0, 23.57], [-2.39, -1.69, 23.6], [-11.93, 1.69, 23.6], [-8.41, 1.74, 25.61], [-5.96, -1.67, 25.63], [-3.57, 0.0, 25.71], [-7.19, 0.07, 27.59], [-11.85, 1.62, 27.86], [-7.16, 5.04, 27.75], [-4.83, -3.34, 27.68], [-10.41, -0.39, 29.92], [-6.24, -1.61, 29.68], [-8.26, 1.82, 29.68], [-7.02, -1.44, 49.02], [-9.69, 2.34, 49.02], [-6.96, 1.44, 48.73], [-6.81, -3.52, 48.37], [-8.01, 3.16, 48.28], [-5.69, -0.13, 48.28], [-8.76, 0.16, 48.17], [-8.73, -4.87, 47.92], [-9.2, -1.94, 47.26], [-10.89, 0.45, 47.26], [-6.72, -0.25, 46.58], [-8.47, 2.24, 46.57], [-6.35, -3.19, 46.31], [-11.11, -1.49, 45.86], [-10.25, 1.62, 45.65], [-7.88, -1.73, 45.65], [-4.57, -1.93, 45.53], [-9.32, -0.24, 44.98], [-8.91, -3.25, 44.64], [-12.03, 1.14, 44.65], [-6.56, -1.51, 44.05], [-9.63, 2.77, 44.03], [-6.93, 1.46, 43.69], [-6.93, -3.61, 43.15], [-7.83, 3.35, 43.02], [-5.44, -0.03, 43.02], [-8.73, 0.18, 42.89], [-8.73, -4.89, 42.35], [-9.09, -1.92, 41.99], [-10.8, 0.56, 42.01], [-6.71, -0.23, 41.38], [-8.41, 2.24, 41.36], [-6.34, -3.2, 41.02], [-11.11, -1.5, 40.48], [-10.21, 1.66, 40.35], [-7.83, -1.71, 40.35], [-4.54, -1.92, 40.22], [-9.32, -0.22, 39.68], [-8.95, -3.19, 39.32], [-12.01, 1.08, 39.34], [-6.56, -1.51, 38.71], [-9.63, 2.77, 38.69], [-6.93, 1.46, 38.35], [-6.93, -3.61, 37.81], [-7.83, 3.35, 37.68], [-5.44, -0.03, 37.68], [-8.73, 0.18, 37.55], [-8.73, -4.89, 37.01], [-9.09, -1.92, 36.65], [-10.8, 0.56, 36.67], [-6.69, -0.23, 36.02], [-8.46, 2.34, 36.0], [-6.42, -3.26, 35.62], [-11.08, -1.49, 35.11], [-10.27, 1.66, 35.06], [-7.82, -1.73, 35.0], [-4.51, -2.03, 34.91], [-9.19, -0.13, 34.51], [-9.34, -2.88, 34.17], [-11.9, 0.73, 34.22], [-6.5, -1.64, 33.28], [-9.5, 2.62, 33.23], [-6.78, 1.43, 32.95], [-6.55, -3.68, 31.99], [-7.5, 3.5, 32.22], [-5.39, -0.06, 32.45], [-8.81, 0.38, 32.46], [-8.5, -4.6, 32.36], [-9.44, -1.5, 31.29], [-10.9, 0.82, 31.48], [-2.24, 1.93, 49.02], [-4.92, 5.72, 49.02], [-11.73, -1.94, 48.73], [-2.04, -0.14, 48.37], [-12.78, -0.21, 48.28], [-10.46, -3.5, 48.28], [-3.99, 3.53, 48.17], [-3.96, -1.5, 47.92], [-4.43, 1.44, 47.26], [-6.11, 3.82, 47.26], [-11.49, -3.63, 46.58], [-13.25, -1.13, 46.57], [-1.58, 0.18, 46.31], [-6.34, 1.88, 45.86], [-5.48, 4.99, 45.65], [-3.11, 1.64, 45.65], [-9.34, -5.31, 45.53], [-4.55, 3.14, 44.98], [-4.14, 0.12, 44.64], [-7.26, 4.52, 44.65], [-1.79, 1.87, 44.05], [-4.85, 6.14, 44.03], [-11.71, -1.91, 43.69], [-2.16, -0.24, 43.15], [-12.6, -0.03, 43.02], [-10.21, -3.4, 43.02], [-3.95, 3.56, 42.89], [-3.96, -1.52, 42.35], [-4.32, 1.45, 41.99], [-6.02, 3.93, 42.01], [-11.48, -3.6, 41.38], [-13.18, -1.13, 41.36], [-1.57, 0.17, 41.02], [-6.34, 1.87, 40.48], [-5.44, 5.03, 40.35], [-3.06, 1.66, 40.35], [-9.32, -5.3, 40.22], [-4.55, 3.15, 39.68], [-4.18, 0.18, 39.32], [-7.24, 4.45, 39.34], [-1.79, 1.87, 38.71], [-4.85, 6.14, 38.69], [-11.71, -1.91, 38.35], [-2.16, -0.24, 37.81], [-12.6, -0.03, 37.68], [-10.21, -3.4, 37.68], [-3.95, 3.56, 37.55], [-3.96, -1.52, 37.01], [-4.32, 1.45, 36.65], [-6.02, 3.93, 36.67], [-11.51, -3.62, 36.07], [-13.21, -1.25, 36.1], [-1.59, 0.19, 35.62], [-6.34, 1.92, 35.17], [-5.35, 5.05, 35.03], [-3.02, 1.7, 35.06], [-9.3, -5.15, 34.78], [-4.51, 3.13, 34.39], [-4.14, 0.1, 34.0], [-7.21, 4.44, 34.05], [-1.87, 1.99, 33.31], [-4.78, 6.36, 33.47], [-11.8, -1.92, 32.93], [-2.09, -0.22, 32.67], [-12.56, 0.03, 32.48], [-10.09, -3.18, 32.35], [-3.94, 3.27, 32.22], [-3.67, -1.42, 31.54], [-4.19, 1.17, 31.35], [-5.82, 4.25, 31.8]], "largest_force_eV_per_A": 0.061}, "notes_on_the_results": {"warnings": ["r²SCAN all but closes Sc₂Te₃'s gap, so its edges are less sure.", "In the slab of GdScO₃, the elements' potentials have shifted from the bulk's by amounts that differ by 0.42 eV, and their mean places its edges."]}, "run_times": ["structure search with the learned potential PET-MAD and D3 (220 atoms): 475 s on 16 vCPUs (AMD EPYC).", "r²SCAN+rVV10 potentials and edges of a bulk crystal in our DFT code (20 atoms): 26 s on 16 vCPUs (Intel Xeon).", "HSE06 band edges of a bulk crystal in our DFT code (20 atoms): 36 s on 60 vCPUs (AMD EPYC).", "r²SCAN+rVV10 potentials and edges of a bulk crystal in our DFT code (20 atoms): 10 s on 16 vCPUs (AMD EPYC).", "HSE06 band edges of a bulk crystal in our DFT code (20 atoms): 62 s on 60 vCPUs (AMD EPYC).", "r²SCAN+rVV10 relaxation of a slab in our DFT code, 3 runs (140 to 220 atoms): 312 to 6,848 s each on 16 vCPUs (AMD EPYC, Intel Xeon).", "r²SCAN+rVV10 single point of a slab in our DFT code (220 atoms): 914 s on 60 vCPUs (AMD EPYC).", "r²SCAN+rVV10 relaxation of a slab in our DFT code (80 atoms): 76 s on 16 vCPUs (AMD EPYC).", "r²SCAN+rVV10 single point of a slab in our DFT code (80 atoms): 58 s on 16 vCPUs (AMD EPYC).", "r²SCAN+rVV10 single point of a slab in our DFT code (140 atoms): 206 s on 16 vCPUs (AMD EPYC)."]}